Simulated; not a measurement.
{"property": "local vibrational modes of a defect", "host": "wurtzite AlN", "formula": "AlN", "defect": "Ge on a site of Al paired with an interstitial N", "symbol": "Ge_Al–N_i", "charge": "0", "space_group_of_the_host": "P6_3mc", "series": ["Local modes of an interstitial N paired with another defect, in wurtzite AlN", "Local modes of Ge_Al–N_i in wurtzite AlN, by charge", "Local modes of Ge_Al–N_i(0) across hosts"], "method": "Every value is calculated by DFT, and not measured, in the plane-wave PAW program VASP 6.6.1, and is in the meta-GGA r²SCAN unless it's under another method's name. The cell has 72 sites, on the lattice of r²SCAN in our DFT code, with one mean-value k-point, a cutoff of 500 eV and the PAW files Al, Ge_d and N_GW_new. Each run began with a rough one in PBEsol. The form and spin that it starts from were the lowest at this charge in HSE06, in a search of many sites, shapes and spins in our DFT code, on an earlier build, in which this charge is stable for some Fermi levels. That leaves out states whose carrier spreads into the host's bands. Such a search misses a lower form in about 4% of cases. r²SCAN relaxed that start, and moved the light atom (N#1) by ±0.02 Å along three axes. The other force constants began as the perfect supercell's in r²SCAN, with guessed springs for new bonds. Those that a local mode needs were then calculated, by further moves along it, until at least 95% of it lay along calculated moves. That analysis is by our own code. To compare methods, the screened hybrid HSE06 and the GGAs PBEsol and RPBE were each set to relax the defect in that cell, and to move it there along the highest of those modes, up to three (only the highest of a degenerate set), allowing for a small change in their shape. All keep that one lattice. Each method's own would change its values. There is no dispersion term, spin–orbit coupling, temperature or zero-point expansion of the lattice.", "lab_check": "For modes of heavier atoms, r²SCAN passed a check against 45 measured lines in semiconductors, with none in an oxide. It found no mode for one. Its harmonic values of the rest were 2.0% off on average and 9% at worst, and its changes between defects in one host were 8% off, with the right sign in 269 of the 270 that were over 3%. HSE06 was about 2% off, and PBEsol and RPBE 3 to 4% too low. Over both H and heavier atoms, 45 isotope shifts were 4.6% off. Most of the measured lines were read in abstracts, reviews and tables, and no mode in a gap of the host's bands was among them.", "known_error": "In 95 defects in oxides, nitrides and other crystals with wide gaps, a cell of about twice this size changed local modes by 0.5% on average and 2.6% at most, but for one that relaxed otherwise. A 2×2×2 k-mesh changed those of about 120 defects by 0.2% on average and 3% at most. Harder PAW files at 950 eV changed 115 defects' modes by 0.5% on average and 7% at most. Moving every atom changed three defects' by at most 0.2%. A mode near a band's edge can count as local in one cell and not in another, and one can be missed if it's weakly localised, above all in a gap, or if it lies mostly on a displaced neighbour. Under 1,000 cm⁻¹ HSE06's values, which come from its forces, are now and then rough. ", "definitions": "A local mode here lies outside the perfect crystal's phonon bands (over 1% above their top, or in a gap and 2.5% clear of them), and has at least 30% of its kinetic energy on the light atoms and their neighbours. The defect's other atoms may have modes of their own, which are given apart, and only where they were calculated and lie over 2% above the bands. The point group is that of the atoms within about 3 Å of the defect, to 0.05 Å. Modes that it makes degenerate are given as one, at their mean, since the cell's shape and its k-points can split them, and can lower the point group too. Wavenumbers are harmonic unless they're called anharmonic, and are for each element's commonest isotope. Whether a mode shows in infrared absorption or Raman scattering isn't calculated. A light atom's force constants and own wavenumbers are with every other atom held, along its three principal axes, and aren't lines of a spectrum. Its quartiles are those of the wavenumbers among which its kinetic energy along that axis is shared once all atoms move. Inside the host's bands these are rough, since they rest mostly on the perfect crystal's force constants, and are no sharp lines. A small v is a vacancy.", "structure_in_r²SCAN": {"shape": "One Ge lies 0.36 Å from a 4-fold site of Al, with 4 N at 1.75 to 1.89 Å. One N lies 0.92 Å from a 4-fold site of N, with 1 N at 1.48 Å, 1 Ge at 1.75 Å and 3 Al at 2.04 to 2.07 Å. Those two atoms are 1.75 Å apart.", "point_group": "Cs", "atoms_Å": {"N#1": "0.000 0.000 0.000", "N#2": "-0.788 -0.460 -1.161", "Ge#3": "1.515 0.870 -0.095", "Al#4": "-0.294 -0.175 2.011", "Al#5": "-1.931 0.690 -0.238", "Al#6": "-0.357 -2.022 -0.239"}, "largest_force_left_eV/Å": 0.004}, "electrons_in_r²SCAN": {"net_spin_μB": 0, "least_gap_within_one_spin_at_the_k_point_eV": 3.88, "energies_of_other_net_spins_above_it_unrelaxed_eV": {"2 μB": 4.19}}, "top_of_the_host's_phonon_bands_in_r²SCAN": "898 cm⁻¹, from the force constants of a perfect cell of 160 sites. Those lack the long-range field of the longest longitudinal optical waves, which may lie higher, or in a gap. Without that field a gap among the optical bands can also close, and a mode in it then isn't listed.", "local_modes": [{"r²SCAN_wavenumber_cm⁻¹": 1142, "degeneracy": 1, "lies": "27% above the host's phonon bands", "motion": "N#1 moves to and fro between N#2 and Ge#3, lengthening one distance as it shortens the other: an asymmetric stretch.", "shares_of_its_kinetic_energy": {"N#1": 0.6, "N#2": 0.35}, "moves_for_a_longest_of_1": {"N#1": "0.76 0.44 0.47", "N#2": "-0.26 -0.15 -0.71", "Ge#3": "-0.07 -0.04 0.01"}, "changes_of_bonds_with_those_moves": {"N#1–N#2": 1.66, "N#1–Ge#3": -0.93, "N#1–Al#4": -0.34, "N#1–Al#5": 0.66, "N#1–Al#6": 0.66}, "direction_of_N#1's_move": "62° from the c axis", "isotopes_in_r²SCAN": [{"change": "¹⁵N in place of ¹⁴N at N#1", "wavenumber_cm⁻¹": 1119, "shift_cm⁻¹": -22.7}, {"change": "¹⁵N in place of ¹⁴N at N#2", "wavenumber_cm⁻¹": 1129, "shift_cm⁻¹": -13.2}], "by_method_cm⁻¹": {"r²SCAN": 1142, "HSE06": 1191, "PBEsol": 1133, "RPBE": 1118}, "methods'_range_as_%_of_their_mean": 6.4}], "light_atoms_in_r²SCAN": [{"atom": "N#1", "neighbours_Å": {"N#2": 1.476, "Ge#3": 1.749, "Al#4": 2.04, "Al#5": 2.065, "Al#6": 2.067}, "principal_axes": [{"axis": "-0.83 -0.48 -0.29", "force_constant_eV/Å²": 48.7, "own_wavenumber_cm⁻¹": 972, "quartiles_cm⁻¹": [840, 1140, 1140]}, {"axis": "-0.26 -0.14 0.96", "force_constant_eV/Å²": 24.3, "own_wavenumber_cm⁻¹": 687, "quartiles_cm⁻¹": [460, 670, 850]}, {"axis": "-0.50 0.87 0.00", "force_constant_eV/Å²": 4.95, "own_wavenumber_cm⁻¹": 310, "quartiles_cm⁻¹": [180, 190, 290]}]}], "bonds_by_method_Å": {"N#1–N#2": {"r²SCAN": 1.476, "HSE06": 1.46, "PBEsol": 1.467, "RPBE": 1.481}}, "host_crystal": {"primitive_cell_Å": ["3.1071 0.0000 0.0000", "-1.5536 2.6908 0.0000", "0.0000 0.0000 4.9789"], "supercell_matrices": {"72 sites": [[-3, -1, -1], [3, 1, -1], [0, -3, 1]]}}, "run_times": ["r²SCAN relaxation, force constants and local modes, in VASP, in the small cell (73 atoms): 1,383 s on 16 vCPUs (Intel Xeon).", "HSE06 relaxation and displacements, in VASP, in the small cell (73 atoms): 1,046 s on 16 vCPUs (AMD EPYC).", "PBEsol relaxation and displacements, in VASP, in the small cell (73 atoms): 265 s on 16 vCPUs (AMD EPYC).", "RPBE relaxation and displacements, in VASP, in the small cell (73 atoms): 163 s on 16 vCPUs (AMD EPYC).", "r²SCAN single point at another spin, in VASP, in the small cell (73 atoms): 88 s on 16 vCPUs (Intel Xeon)."]}